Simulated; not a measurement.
{"reaction": "MoO2BrF + HF → MoO2F2 + HBr", "what": "Protolysis in the gas: the F of HF takes the place of Br on Mo, and that leaves with its H.", "about": "One reaction of two uncharged molecules in the gas. The first is a precursor for atomic layer or chemical vapour deposition, a fragment of one or the product of its earlier exchanges, and the other a co-reactant, etchant, by-product or radical that it may meet. Such reactions run where doses overlap, and are only analogues of those on a surface. The reaction was listed by rule, so the same pair may react faster in another way, and its molecules may never have been made. Each is taken as a monomer, though some, such as BH3 and many of Al's, dimerise. Formulas show which atoms are joined, and no multiple bonds.", "method": {"program": "PySCF 2.15.1, in Gaussian basis sets with density fitting. Elements beyond Kr have scalar-relativistic core potentials, and lighter ones no relativity.", "search": "The learned potential OrbMol-v2 searched each molecule's shapes, conformers and spins. It sought the path from random guesses with the bonds half made, and by drawing the free molecules together, and followed each saddle down on both sides. Isomers of one complex are taken to interconvert freely.", "structures": "The lowest few forms of each molecule and the lowest path's saddles were relaxed in ωB97X-D3(BJ), in def2-TZVP with def2-SVP on C and H. So were that path's intermediates, and the reactants' complex and the deepest one where the potential binds them by over 34 kJ/mol, in one whole spin. That functional also gave the harmonic vibrations (by finite differences), the dipoles, the Mayer bond orders and the Hirshfeld charges, whose free atoms are spherical, spin-restricted Hartree–Fock ones.", "energies": "Single points on those structures in def2-TZVPD, with no counterpoise correction. ωB97M-V is the main method, and each molecule has the spin that is lowest in it. Open shells are unrestricted, and so is a singlet saddle, pair's complex or molecule with a partly filled d shell, where ωB97X-D3(BJ) finds that lower. Those states were tested for stability only in that functional, from which the others start. The d⁰ molecules of Cr, Ru and Os were tested too, unless a doubt says otherwise, but are taken as open shells only where all four functionals prefer that by 8 kJ/mol or more, since exact exchange favours it. Other singlet molecules are restricted and untested. r²SCAN has no exact exchange, and usually puts barriers too low. Spin–orbit coupling is left out, but for the levels of free O, OH and halogen atoms, which are from separate first-order PBE0 runs in our DFT code.", "CCSD(T)": "On restricted Hartree–Fock orbitals with a frozen core, in def2-TZVPP, plus MP2's change on going to def2-QZVPP. It isn't extrapolated to a complete basis. Transition metals' outer s and p shells, and the d shells of Ga to Br and In to I, are correlated in these valence bases with no counterpoise correction, which overbinds their saddles and complexes (by up to 26 kJ/mol, or 39%, in a few tests in MP2).", "thermal_terms": "Ideal gases at 1 bar, of rigid rotors with unscaled harmonic vibrations, each in one conformer. The entropy of modes under about 100 cm⁻¹ is damped by Grimme's formula. All the methods share these terms.", "rates": "Transition-state theory from the free reactants over each saddle, with Eckart's tunnelling. That is in series with their meeting, as hard spheres 5 Å across, and with the products' parting, by detailed balance with such a meeting (or for a single product, with its falling apart at kT/h). They're forward rates, in the limit of high pressure, with any complex in a steady state. An error of 10 kJ/mol changes one eightfold at 300 °C. The shared entropies' error can be tenfold too, and isn't in the spread."}, "known_errors": ["Against measurements on small molecules, ωB97M-V missed three of our five marks. Its reaction enthalpies are off by 7 kJ/mol on average (8%) in 27 cases with no transition metal, which passed, and by 20 (24%) in 14 with one, which missed. Its 16 rates of abstraction are off threefold on average, which passed. Its 12 other rates are off twentyfold, and their changes between like cases by 106%, which missed. The worst are its only two of transition metals: Ti(NMe2)4 with NH3 is ten million times too slow, for no known reason, and Fe(CO)4 with H2, which changes spin, 20,000 times too fast. Its 20 activation energies are off by 7 kJ/mol (42%), which missed. In that order CCSD(T), which lacks that Ti case, is off by 6%, 16%, elevenfold, eightfold and 21%. Four more cases have no calculated rate. Nearly all the rates are of silanes and germanes, and none is of Mo, W, Ru, Rh or Ir, nor of an exchange between centres, a silylation, an addition to an oxo or a transfer of O.", "In 47 random cases with a rate, most of them small, a separate search from other random starts gave one over ten times higher in 1 (2%), by 300,000 times, and over ten times lower in 2.", "DFT refines only the potential's lowest saddle for a stage, unless that fails. "], "molecules": {"MoO2BrF": {"spin": "singlet", "reacting_bonds": ["Mo–Br 2.39 Å, order 1.02"], "charges_e": ["Mo +0.96"], "dipole_D": 1.12, "symmetry_number": 1}, "HF": {"spin": "singlet", "reacting_bonds": ["H–F 0.93 Å, order 0.97"], "dipole_D": 1.9, "symmetry_number": 1}, "MoO2F2": {"spin": "singlet", "reacting_bonds": ["Mo–F 1.84 Å, order 0.82"], "charges_e": ["Mo +1.10"], "dipole_D": 0.82, "symmetry_number": 2}, "HBr": {"spin": "singlet", "reacting_bonds": ["H–Br 1.42 Å, order 0.99"], "dipole_D": 0.95, "symmetry_number": 1}}, "reaction_enthalpy_at_298_K_kJ_mol": {"ωB97M-V": -0.8, "PW6B95-D3(BJ)": 6.9, "PBE0-D3(BJ)": 8.7, "r²SCAN-D4": -1.2, "CCSD(T)": 13.8, "range": "15.0 kJ/mol, of values near zero", "signs": "too near zero to tell"}, "of_which_zero_point_kJ_mol": -4.9, "reaction_entropy_at_298_K_J_mol_K": -3.6, "ωB97M-V_reaction_free_energy_at_1_bar_kJ_mol": {"100 °C": 0.5, "200 °C": 0.8, "300 °C": 1.2, "400 °C": 1.6}, "paths": [{"whole_spin": "singlet", "tries": 192, "path": "The lowest found. A lower one may exist.", "stages": [{"saddle_between": "the reactants' complex and the products' complex, by descents in DFT", "imaginary_mode_cm-1": "611i", "enthalpy_over_the_free_reactants_at_298_K_kJ_mol": {"ωB97M-V": 41.3, "PW6B95-D3(BJ)": 46.4, "PBE0-D3(BJ)": 41.7, "r²SCAN-D4": 25.9, "CCSD(T)": 45.7, "range": "20.5 kJ/mol, 51% of their mean size", "signs": "agree"}, "of_which_zero_point_kJ_mol": -5.0, "entropy_at_298_K_J_mol_K": -139.5, "parting": ["Mo–Br 2.76 Å, order 0.52", "H–F 1.32 Å, order 0.26"], "forming": ["Mo–F 2.02 Å, order 0.49", "H–Br 1.57 Å, order 0.66"], "charge_on_the_first_reactants_atoms_e": 0.09, "structure_Å": "Mo 0.00 0.00 0.00; Br -2.01 1.18 1.48; F -1.34 0.08 -1.27; O 1.24 0.84 -0.70; O 0.43 -1.60 -0.04; F 0.53 0.33 1.92; H -0.65 0.86 2.19"}]}], "rates": {"°C": [100, 200, 300, 400], "log10_rate_constant_cm3_per_molecule_and_s": {"ωB97M-V": [-19.4, -18.1, -17.2, -16.5], "PW6B95-D3(BJ)": [-20.1, -18.6, -17.6, -16.9], "PBE0-D3(BJ)": [-19.5, -18.1, -17.2, -16.6], "r²SCAN-D4": [-17.2, -16.4, -15.8, -15.3], "CCSD(T)": [-20.0, -18.6, -17.6, -16.9], "range": [2.9, 2.2, 1.8, 1.6]}, "ωB97M-V_log10_chance_per_collision": [-10.1, -8.8, -8.0, -7.4], "ωB97M-V_limited_at_300_°C_by": "a saddle", "ωB97M-V_tunnelling_factor_at_the_highest_saddle": [1.3, 1.2, 1.1, 1.1]}, "run_times": ["search over shapes, conformers and spins, with the learned potential OrbMol-v2, 4 runs (2 to 5 atoms): 12 to 21 s each on 4 vCPUs (AMD EPYC, Intel Xeon).", "ωB97X-D3(BJ) relaxations and vibrations, and single points in four functionals, in PySCF, 2 runs (5 atoms): 117 to 155 s each on 8 vCPUs (AMD EPYC, Intel Xeon).", "ωB97X-D3(BJ) relaxations and vibrations, and single points in four functionals, in PySCF, 2 runs (2 atoms): 10 s each on 4 vCPUs (AMD EPYC).", "search for a reaction's path, with the learned potential OrbMol-v2, 2 runs (7 atoms): 108 to 347 s each on 16 vCPUs (AMD EPYC).", "ωB97X-D3(BJ) saddle search and vibrations, and single points in four functionals, in PySCF (7 atoms): 1,641 s on 8 vCPUs (AMD EPYC).", "CCSD(T) in a triple-zeta basis, and MP2 in that and a quadruple-zeta one, in PySCF (7 atoms): 811 s on 16 vCPUs (AMD EPYC).", "CCSD(T) in a triple-zeta basis, and MP2 in that and a quadruple-zeta one, in PySCF, 2 runs (5 atoms): 209 to 322 s each on 8 vCPUs (AMD EPYC, Intel Xeon).", "CCSD(T) in a triple-zeta basis, and MP2 in that and a quadruple-zeta one, in PySCF, 2 runs (2 atoms): 4 to 6 s each on 4 vCPUs (AMD EPYC)."]}